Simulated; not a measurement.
{"formula": "V5B2S", "space_group": "I4/mcm", "property": "plasma frequency and Fermi velocity", "method": {"name": "r²SCAN", "program": "The DFT code and BoltzTraP2 26.3.1", "known_error": "In our tests on 28 metals, its plasma frequencies missed the measured ones by 13% in the median and were mostly too high, most of all in the magnets Fe and FeSn, at 1.7 and 2.6 times the measured."}, "notes": ["BoltzTraP2 interpolated the bands from 1939 irreducible k-points. The sums over the Fermi surface are at 300 K, without spin–orbit coupling. The plasma frequency is Drude's, unscreened. All electrons are taken to have one mean free path λ, which isn't calculated. Correlations that make electrons heavier are left out."], "structure": {"cell": {"a": 5.682, "c": 10.5}, "sites": [["V", "4c", 0, 0, 0], ["V", "16l", 0.169, 0.669, 0.1409], ["B", "8h", 0.3843, 0.8843, 0], ["S", "4a", 0, 0, 0.25]], "relaxed_in": "r²SCAN", "starting_structure": "a guess, made by putting other elements into another crystal's structure, and relaxing or resizing it with learned potentials"}, "values": {"plasma_frequency_eV": 4.05, "rms_fermi_velocity_1e5_m_per_s": 3.65, "resistivity_times_mean_free_path_1e-16_ohm_m2": 11.6, "lowest_plasma_frequency_eV": 3.82, "highest_plasma_frequency_eV": 4.47, "resistivity_times_mean_free_path_along_best_axis_1e-16_ohm_m2": 10.0, "resistivity_times_mean_free_path_along_worst_axis_1e-16_ohm_m2": 12.6}, "ground_state": {"method": "r²SCAN", "program": "dft", "energy_above_hull_meV_per_atom": 0, "magnetic_order": "none"}, "notes_on_the_results": {"notes": ["The plasma frequency is 3.82 eV in the ab plane and 4.47 along c, with a root mean square of 4.05. On their own k-mesh, these sums have 0.50 states per eV and atom at the Fermi level.", "The resistivity times λ is 12.6 × 10⁻¹⁶ Ω m² in the ab plane and 10.0 along c, with a harmonic mean of 11.6."]}, "run_times": {"this_property": ["r²SCAN single point with band energies (16 atoms, 245 k-points, bands at 50 k-points): 17 s on 4 vCPUs (AMD EPYC).", "r²SCAN single point with band energies, 9 runs (16 atoms, 245 k-points): from 11 s (bands at 153 k-points) to 35 s (bands at 970 k-points) on 16 vCPUs (AMD EPYC), summing to 3.6 min.", "BoltzTraP2, band interpolation and Boltzmann transport, 5 runs (16 atoms, 9 bands): from 3 s (50 irreducible k-points) to 28 s (1,939 irreducible k-points) on 4 vCPUs (AMD EPYC), summing to 45 s.", "Together these used 61 vCPU-minutes."]}}